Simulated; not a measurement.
{"material": "Cmc2₁ WP₂(010) on Pa-3 MgSe₂(100)", "family": "metals on semiconductors and insulators", "design": {"substrate": "MgSe2", "film": "WP2", "fit": 1}, "method": "One abrupt interface between two stoichiometric slabs in vacuum, at 0 K, with the film strained to the substrate. Indices are on the axes of each space group's standard setting. Each crystal was relaxed beforehand in r²SCAN+rVV10 in VASP. The learned potential PET-MAD ranked its faces and endings, and with D3 chose the arrangement, and but for magnetic metals and some other magnets set the film's thinning and inner displacements and each slab's far face, which DFT holds as they are. r²SCAN+rVV10 in our DFT code (PAW, 480 eV, dipole correction) relaxed up to 6 Å on each side of the interface, and the same atoms of each slab alone, for up to three pairs of endings. The values are those of the pair with the highest work of separation less the cost of its two cuts, which is the potential's less what the bare slabs gain in DFT. Band edges are those of the unstrained bulk crystals in HSE06, plus any spin–orbit shift from r²SCAN in VASP, lined up by the atoms' potentials in each slab's middle, and followed to the interface along any field there.", "check_against_measurements": {"summary": "The barriers were compared with published measurements on 249 pairs, whatever face was measured and with a pair's two barriers related by its measured gap, and were 0.45 eV off for electrons and 0.53 for holes (root mean square), with the largest misses on wide gaps. Their differences between two substrates under one metal beat predicting none, though for electrons only narrowly without the gaps of over 5 eV, but those between two metals on one substrate didn't: they were 0.44 eV off against 0.38, though 70% of those measured at 0.2 eV or more had the right sign. The works were compared with those of 62 pairs, mostly from liquid drops on ceramics or glass and then raised by 28% (the median by which the solid metals' calculated surface energies exceed their liquids' measured surface tensions), and were 0.76 J/m² too high on average, most of all on nitrides, SiC and diamond, and their differences were worse than predicting none (1.04 against 0.54 J/m²). The dipole is unchecked. Where two metals' barriers were calculated to differ by 0.65 eV or more, the measured difference was typically a third of that, so a ranking of metals is the calculation's, and may not hold in real contacts. The 25 electron barriers that were calculated at 0.6 eV or less, with 1.5 eV or more for holes, were 0.5 eV too low on average. About a fifth of the library was added after this comparison: most of its magnets, ordered alloys and semimetals, every crystal of over 24 atoms, and those with Pr, Nd or a noble gas. Eleven electron barriers with those metals, seven of them Cr's, were then 0.77 eV off, or 0.43 without Cr on BN, which was 2.2 eV too low. Three more were stopped unfinished.", "properties": {"electron barrier": {"bar": "missed, with an error in a change of substrate of 0.63 eV, against a bar of 0.40 and 1.31 for predicting no change", "least_change_taken_as_resolved": "0.65 eV"}, "hole barrier": {"bar": "missed, with an error in a change of substrate of 0.80 eV, against a bar of 0.40 and 1.71 for predicting no change", "least_change_taken_as_resolved": "0.8 eV"}}, "failed": {"a barrier's change between two metals on one substrate": "an error of 0.44 eV, against a bar of 0.40 and 0.38 for predicting no change", "work of separation": "an error in a change of 1.04 J/m², against a bar of 0.45 and 0.54 for predicting no change"}}, "known_limit": "Against measurements of liquid metals on crystals with a gap, this method's works of separation did worse than predicting no change. They are those of ideal, clean faces, and can be many times the measured ones, above all on diamond, SiC and nitrides.", "warnings": ["Nothing tests how far the two crystals would react in time, or whether this interface could be grown. Other faces, endings or oxygen contents can give very different values."], "caution": "Some of these results are doubtful; see the notes after them.", "substrate": {"formula": "MgSe2", "space_group": "Pa-3", "lattice_lengths_A": [6.441, 6.441, 6.441], "face": "(100)", "cells_in_the_ending": 1, "outer_planes_before_relaxing": "Se₂, Mg₂ at 0.7 Å, Se₂ at 1.4 Å", "on_the_relaxed_bare_face": "each element's outermost atom lies at a depth of 0.0 Å for Se and 0.9 Å for Mg", "hse06_gap_eV": 2.67, "r2scan_rvv10_gap_without_spin_orbit_coupling_eV": 2.09, "spin_orbit_coupling_included": true, "bare_ionisation_energy_eV": 5.95, "bare_electron_affinity_eV": 3.29}, "film": {"formula": "WP2", "space_group": "Cmc2_1", "lattice_lengths_A": [3.172, 11.144, 4.972], "face": "(010)", "cells_in_the_ending": 1, "outer_planes_before_relaxing": "P, WP at 1.3 Å", "on_the_relaxed_bare_face": "each element's outermost atom lies at a depth of 0.0 Å for P and 1.4 Å for W", "note": "The lattice lengths are the unstrained crystal's, and the bare levels the strained film's.", "bare_work_function_eV": 5.07}, "fit": "8 cells of WP₂(010) on 3 of MgSe₂(100), with [100] along [010], in 124.5 Å² and 252 atoms; the film is strained by +1.5% and −2.8% in the plane and +0.2% along its normal", "values": {"electron_barrier_eV": 1.77, "hole_barrier_eV": 0.89, "work_of_separation_J_per_m2": 0.46, "shortest_distance_across_A": 2.34, "interface_dipole_eV": 0.01}, "standard_errors": {}, "definitions": {"electron_barrier_eV": "The substrate's conduction edge less the Fermi level.", "hole_barrier_eV": "The Fermi level less the substrate's valence edge.", "work_of_separation_J_per_m2": "The energy to part the interface into two relaxed slabs, with the film still strained.", "shortest_distance_across_A": "The shortest distance between an atom of the substrate and one of the film.", "interface_dipole_eV": "How far joining raises the film's levels against the substrate's, from where a common vacuum level puts them."}, "search": ["the learned potential PET-MAD, with D3's dispersion, relaxed 32 placings, and has a work of separation of 0.55 J/m² for this one", "MgSe₂ ends, before relaxing and in one cell of its face, in Se₂, Mg₂ at 0.7 Å, Se₂ at 1.4 Å", "WP₂ ends, before relaxing and in one cell of its face, in P, WP at 1.3 Å"], "other_endings": [], "bonding": "shortest distance across 2.34 Å (P–Se, the film's atom first); contacts within 1.17 times their covalent radii and 0.7 Å of both atoms' shortest: P–Se 2.4 per nm² at 2.34–2.51 Å, W–Se 1.6 per nm² at 2.58–2.68 Å, P–Mg 3.2 per nm² at 2.65–2.73 Å", "structure": {"cell_A": [[6.441, 0.0, 0.0], [0.0, 19.323, 0.0], [0.0, 0.0, 50.4]], "symbols": "Se Se Mg Mg Se Se Se Se Mg Mg Se Se Se Se Mg Mg Se Se Se Se Mg Mg Se Se Se Se Mg Mg Se Se Se Se Mg Mg Se Se Se Se Mg Mg Se Se Se Se Mg Mg Se Se Se Se Mg Mg Se Se Se Se Mg Mg Se Se Se Se Mg Mg Se Se Se Se Mg Mg Se Se Se Se Mg Mg Se Se Se Se Mg Mg Se Se Se Se Mg Mg Se Se Se Se Mg Mg Se Se Se Se Mg Mg Se Se Se Se Mg Mg Se Se P W P P W P P W P P W P P W P P W P P W P P W P P W P P W P P W P P W P P W P P W P P W P P W P P W P P W P P W P P W P P W P P W P P W P P W P P W P P W P P W P P W P P W P P W P P W P P W P P W P P W P P W P P W P P W P P W P P W P P W P P W P P W P P W P P W P P W P P W P P W P P W P", "substrate_atoms": 108, "positions_from_the_learned_potential_A": [[3.93, 4.03, 7.55], [5.73, 0.81, 7.56], [6.32, 3.25, 8.48], [3.34, 0.03, 8.48], [2.53, 2.61, 8.87], [0.69, 5.83, 8.88], [3.93, 5.73, 10.91], [5.73, 2.51, 10.91], [0.03, 19.31, 11.5], [3.18, 3.2, 11.5], [2.53, 0.69, 12.23], [0.69, 3.91, 12.23], [3.91, 3.91, 14.08], [5.76, 0.69, 14.08], [0.0, 3.22, 14.76], [3.22, 0.0, 14.76], [2.53, 2.53, 15.45], [0.69, 5.76, 15.45], [3.91, 5.76, 17.3], [5.76, 2.53, 17.3], [0.0, 0.0, 17.98], [3.22, 3.22, 17.98], [2.53, 0.69, 18.67], [0.69, 3.91, 18.67], [3.88, 3.9, 20.51], [5.79, 0.71, 20.52], [6.38, 3.22, 21.27], [3.25, 0.04, 21.16], [2.49, 2.55, 21.91], [0.66, 5.8, 21.86], [3.56, 5.9, 23.84], [5.7, 2.38, 23.89], [0.26, 18.31, 24.46], [3.27, 3.37, 24.35], [2.4, 0.73, 24.93], [0.48, 4.14, 24.9], [3.93, 10.47, 7.55], [5.73, 7.25, 7.56], [6.32, 9.69, 8.48], [3.34, 6.47, 8.48], [2.53, 9.05, 8.87], [0.69, 12.27, 8.88], [3.93, 12.17, 10.91], [5.73, 8.95, 10.91], [0.03, 6.42, 11.5], [3.18, 9.64, 11.5], [2.53, 7.13, 12.23], [0.69, 10.35, 12.23], [3.91, 10.35, 14.08], [5.76, 7.13, 14.08], [0.0, 9.66, 14.76], [3.22, 6.44, 14.76], [2.53, 8.98, 15.45], [0.69, 12.2, 15.45], [3.91, 12.2, 17.3], [5.76, 8.98, 17.3], [0.0, 6.44, 17.98], [3.22, 9.66, 17.98], [2.53, 7.13, 18.67], [0.69, 10.35, 18.67], [3.89, 10.36, 20.52], [5.71, 7.16, 20.48], [0.0, 9.71, 21.17], [3.23, 6.42, 21.27], [2.53, 8.96, 21.89], [0.73, 12.26, 21.9], [4.05, 12.06, 23.82], [5.74, 9.18, 23.68], [5.94, 6.55, 24.09], [3.16, 9.53, 24.48], [1.48, 7.15, 25.71], [0.76, 10.58, 24.97], [3.93, 16.91, 7.55], [5.73, 13.7, 7.56], [6.32, 16.13, 8.48], [3.34, 12.91, 8.48], [2.53, 15.49, 8.87], [0.69, 18.71, 8.88], [3.93, 18.61, 10.91], [5.73, 15.39, 10.91], [0.03, 12.86, 11.5], [3.18, 16.08, 11.5], [2.53, 13.57, 12.23], [0.69, 16.79, 12.23], [3.91, 16.79, 14.08], [5.76, 13.57, 14.08], [0.0, 16.1, 14.76], [3.22, 12.88, 14.76], [2.53, 15.42, 15.45], [0.69, 18.64, 15.45], [3.91, 18.64, 17.3], [5.76, 15.42, 17.3], [0.0, 12.88, 17.98], [3.22, 16.1, 17.98], [2.53, 13.57, 18.67], [0.69, 16.79, 18.67], [3.92, 16.81, 20.44], [5.77, 13.56, 20.47], [6.39, 16.08, 21.17], [3.28, 12.88, 21.23], [2.53, 15.46, 21.82], [0.75, 18.58, 21.79], [4.03, 18.85, 23.67], [5.98, 15.68, 23.68], [0.0, 13.18, 24.35], [3.61, 16.3, 24.06], [2.83, 13.83, 24.9], [1.78, 16.33, 25.86], [3.36, 15.85, 42.85], [1.75, 14.63, 41.4], [3.36, 12.72, 41.44], [3.36, 15.18, 39.67], [4.97, 17.02, 39.51], [3.36, 13.6, 38.24], [4.97, 16.03, 37.18], [3.36, 14.62, 35.94], [4.97, 12.77, 35.71], [4.97, 15.19, 34.13], [3.36, 17.04, 33.9], [4.97, 13.62, 32.66], [3.35, 16.02, 31.6], [1.74, 14.63, 30.31], [3.34, 12.78, 30.2], [3.37, 15.2, 28.42], [4.97, 17.04, 28.45], [3.3, 13.4, 27.15], [3.36, 1.36, 42.85], [1.75, 0.13, 41.4], [3.36, 17.56, 41.44], [3.36, 0.69, 39.67], [4.97, 2.53, 39.51], [3.36, 18.43, 38.24], [4.97, 1.53, 37.18], [3.36, 0.13, 35.94], [4.97, 17.6, 35.71], [4.97, 0.7, 34.13], [3.36, 2.55, 33.9], [4.97, 18.45, 32.66], [3.36, 1.53, 31.63], [1.75, 0.11, 30.35], [3.35, 17.6, 30.16], [3.39, 0.67, 28.48], [4.97, 2.55, 28.48], [3.4, 18.33, 27.09], [3.36, 6.19, 42.85], [1.75, 4.96, 41.4], [3.36, 3.06, 41.44], [3.36, 5.52, 39.67], [4.97, 7.36, 39.51], [3.36, 3.93, 38.24], [4.97, 6.36, 37.18], [3.36, 4.96, 35.94], [4.97, 3.11, 35.71], [4.97, 5.53, 34.13], [3.36, 7.38, 33.9], [4.97, 3.96, 32.66], [3.36, 6.36, 31.59], [1.76, 4.97, 30.3], [3.36, 3.12, 30.21], [3.37, 5.46, 28.36], [4.95, 7.36, 28.42], [3.37, 3.7, 27.0], [3.36, 11.02, 42.85], [1.75, 9.8, 41.4], [3.36, 7.89, 41.44], [3.36, 10.35, 39.67], [4.97, 12.19, 39.51], [3.36, 8.77, 38.24], [4.97, 11.19, 37.18], [3.36, 9.79, 35.94], [4.97, 7.94, 35.71], [4.97, 10.36, 34.13], [3.36, 12.21, 33.9], [4.97, 8.79, 32.66], [3.36, 11.18, 31.61], [1.74, 9.77, 30.34], [3.36, 7.93, 30.16], [3.38, 10.37, 28.49], [4.97, 12.22, 28.47], [3.44, 8.77, 27.04], [0.14, 15.85, 42.85], [4.97, 14.63, 41.4], [0.14, 12.72, 41.44], [0.14, 15.18, 39.67], [1.75, 17.02, 39.51], [0.14, 13.6, 38.24], [1.75, 16.03, 37.18], [0.14, 14.62, 35.94], [1.75, 12.77, 35.71], [1.75, 15.19, 34.13], [0.14, 17.04, 33.9], [1.75, 13.62, 32.66], [0.14, 16.02, 31.6], [4.96, 14.62, 30.33], [0.13, 12.78, 30.21], [0.11, 15.12, 28.41], [1.75, 17.05, 28.36], [0.11, 13.4, 27.01], [0.14, 1.36, 42.85], [4.97, 0.13, 41.4], [0.14, 17.56, 41.44], [0.14, 0.69, 39.67], [1.75, 2.53, 39.51], [0.14, 18.43, 38.24], [1.75, 1.53, 37.18], [0.14, 0.13, 35.94], [1.75, 17.6, 35.71], [1.75, 0.7, 34.13], [0.14, 2.55, 33.9], [1.75, 18.45, 32.66], [0.14, 1.53, 31.62], [4.98, 0.12, 30.36], [0.15, 17.59, 30.16], [0.12, 0.69, 28.46], [1.78, 2.53, 28.48], [0.06, 18.36, 27.05], [0.14, 6.19, 42.85], [4.97, 4.96, 41.4], [0.14, 3.06, 41.44], [0.14, 5.52, 39.67], [1.75, 7.36, 39.51], [0.14, 3.93, 38.24], [1.75, 6.36, 37.18], [0.14, 4.96, 35.94], [1.75, 3.11, 35.71], [1.75, 5.53, 34.13], [0.14, 7.38, 33.9], [1.75, 3.96, 32.66], [0.14, 6.36, 31.59], [4.97, 4.96, 30.31], [0.16, 3.12, 30.2], [0.14, 5.54, 28.41], [1.78, 7.38, 28.35], [0.18, 3.73, 27.17], [0.14, 11.02, 42.85], [4.97, 9.8, 41.4], [0.14, 7.89, 41.44], [0.14, 10.35, 39.67], [1.75, 12.19, 39.51], [0.14, 8.77, 38.24], [1.75, 11.19, 37.18], [0.14, 9.79, 35.94], [1.75, 7.94, 35.71], [1.75, 10.36, 34.13], [0.14, 12.21, 33.9], [1.75, 8.79, 32.66], [0.14, 11.18, 31.62], [4.99, 9.78, 30.34], [0.16, 7.92, 30.14], [0.14, 10.35, 28.44], [1.72, 12.2, 28.48], [0.09, 8.59, 27.05]], "relaxed_positions_A": [[3.93, 4.03, 7.55], [5.73, 0.81, 7.56], [6.32, 3.25, 8.48], [3.34, 0.03, 8.48], [2.53, 2.61, 8.87], [0.69, 5.83, 8.88], [3.93, 5.73, 10.91], [5.73, 2.51, 10.91], [0.03, 19.31, 11.5], [3.18, 3.2, 11.5], [2.53, 0.69, 12.23], [0.69, 3.91, 12.23], [3.91, 3.91, 14.08], [5.76, 0.69, 14.08], [0.0, 3.22, 14.76], [3.22, 0.0, 14.76], [2.53, 2.53, 15.45], [0.69, 5.76, 15.45], [3.91, 5.76, 17.3], [5.76, 2.53, 17.3], [0.0, 0.0, 17.98], [3.22, 3.22, 17.98], [2.53, 0.69, 18.67], [0.69, 3.91, 18.67], [3.87, 3.93, 20.52], [5.77, 0.72, 20.52], [6.37, 3.22, 21.28], [3.23, 0.05, 21.17], [2.48, 2.57, 21.91], [0.63, 5.8, 21.88], [3.59, 5.88, 23.88], [5.69, 2.35, 23.97], [0.2, 18.34, 24.44], [3.25, 3.34, 24.36], [2.32, 0.78, 24.92], [0.46, 4.15, 24.9], [3.93, 10.47, 7.55], [5.73, 7.25, 7.56], [6.32, 9.69, 8.48], [3.34, 6.47, 8.48], [2.53, 9.05, 8.87], [0.69, 12.27, 8.88], [3.93, 12.17, 10.91], [5.73, 8.95, 10.91], [0.03, 6.42, 11.5], [3.18, 9.64, 11.5], [2.53, 7.13, 12.23], [0.69, 10.35, 12.23], [3.91, 10.35, 14.08], [5.76, 7.13, 14.08], [0.0, 9.66, 14.76], [3.22, 6.44, 14.76], [2.53, 8.98, 15.45], [0.69, 12.2, 15.45], [3.91, 12.2, 17.3], [5.76, 8.98, 17.3], [0.0, 6.44, 17.98], [3.22, 9.66, 17.98], [2.53, 7.13, 18.67], [0.69, 10.35, 18.67], [3.89, 10.36, 20.54], [5.7, 7.17, 20.5], [-0.0, 9.72, 21.19], [3.21, 6.44, 21.28], [2.52, 8.98, 21.91], [0.73, 12.27, 21.91], [4.05, 12.09, 23.85], [5.74, 9.2, 23.71], [5.97, 6.6, 24.15], [3.16, 9.62, 24.48], [1.61, 7.08, 25.67], [0.74, 10.62, 25.05], [3.93, 16.91, 7.55], [5.73, 13.7, 7.56], [6.32, 16.13, 8.48], [3.34, 12.91, 8.48], [2.53, 15.49, 8.87], [0.69, 18.71, 8.88], [3.93, 18.61, 10.91], [5.73, 15.39, 10.91], [0.03, 12.86, 11.5], [3.18, 16.08, 11.5], [2.53, 13.57, 12.23], [0.69, 16.79, 12.23], [3.91, 16.79, 14.08], [5.76, 13.57, 14.08], [0.0, 16.1, 14.76], [3.22, 12.88, 14.76], [2.53, 15.42, 15.45], [0.69, 18.64, 15.45], [3.91, 18.64, 17.3], [5.76, 15.42, 17.3], [0.0, 12.88, 17.98], [3.22, 16.1, 17.98], [2.53, 13.57, 18.67], [0.69, 16.79, 18.67], [3.91, 16.83, 20.45], [5.77, 13.56, 20.48], [6.39, 16.08, 21.16], [3.28, 12.9, 21.24], [2.53, 15.47, 21.82], [0.72, 18.59, 21.79], [3.98, 18.89, 23.69], [5.94, 15.7, 23.69], [-0.01, 13.21, 24.34], [3.56, 16.34, 24.08], [2.81, 13.85, 24.91], [1.72, 16.31, 25.9], [3.38, 15.84, 42.88], [1.77, 14.61, 41.43], [3.38, 12.71, 41.48], [3.38, 15.17, 39.7], [4.99, 17.01, 39.54], [3.38, 13.58, 38.27], [4.99, 16.01, 37.21], [3.38, 14.61, 35.98], [4.99, 12.76, 35.75], [4.99, 15.18, 34.16], [3.38, 17.03, 33.93], [4.99, 13.61, 32.7], [3.36, 16.01, 31.64], [1.75, 14.6, 30.35], [3.36, 12.74, 30.19], [3.39, 15.16, 28.47], [4.98, 17.03, 28.45], [3.31, 13.41, 27.17], [3.38, 1.35, 42.88], [1.77, 0.12, 41.43], [3.38, 17.54, 41.48], [3.38, 0.67, 39.7], [4.99, 2.51, 39.54], [3.38, 18.42, 38.27], [4.99, 1.52, 37.21], [3.38, 0.12, 35.98], [4.99, 17.59, 35.75], [4.99, 0.69, 34.16], [3.38, 2.54, 33.93], [4.99, 18.44, 32.7], [3.38, 1.52, 31.65], [1.77, 0.09, 30.39], [3.36, 17.56, 30.19], [3.42, 0.61, 28.53], [5.0, 2.52, 28.46], [3.44, 18.32, 27.07], [3.38, 6.18, 42.88], [1.77, 4.95, 41.43], [3.38, 3.05, 41.48], [3.38, 5.5, 39.7], [4.99, 7.35, 39.54], [3.38, 3.92, 38.27], [4.99, 6.35, 37.21], [3.38, 4.95, 35.98], [4.99, 3.1, 35.75], [4.99, 5.52, 34.16], [3.38, 7.37, 33.93], [4.99, 3.95, 32.7], [3.39, 6.35, 31.63], [1.79, 4.94, 30.35], [3.39, 3.08, 30.21], [3.42, 5.44, 28.42], [5.0, 7.35, 28.42], [3.39, 3.74, 27.04], [3.38, 11.01, 42.88], [1.77, 9.78, 41.43], [3.38, 7.88, 41.48], [3.38, 10.33, 39.7], [4.99, 12.18, 39.54], [3.38, 8.75, 38.27], [4.99, 11.18, 37.21], [3.38, 9.78, 35.98], [4.99, 7.93, 35.75], [4.99, 10.35, 34.16], [3.38, 12.2, 33.93], [4.99, 8.78, 32.7], [3.38, 11.18, 31.64], [1.76, 9.74, 30.37], [3.38, 7.9, 30.17], [3.38, 10.32, 28.55], [4.97, 12.18, 28.46], [3.46, 8.78, 27.06], [0.16, 15.84, 42.88], [4.99, 14.61, 41.43], [0.16, 12.71, 41.48], [0.16, 15.17, 39.7], [1.77, 17.01, 39.54], [0.16, 13.58, 38.27], [1.77, 16.01, 37.21], [0.16, 14.61, 35.98], [1.77, 12.76, 35.75], [1.77, 15.18, 34.16], [0.16, 17.03, 33.93], [1.77, 13.61, 32.7], [0.15, 16.01, 31.64], [4.97, 14.59, 30.37], [0.14, 12.74, 30.21], [0.1, 15.12, 28.46], [1.77, 17.03, 28.38], [0.12, 13.45, 27.05], [0.16, 1.35, 42.88], [4.99, 0.12, 41.43], [0.16, 17.54, 41.48], [0.16, 0.67, 39.7], [1.77, 2.51, 39.54], [0.16, 18.42, 38.27], [1.77, 1.52, 37.21], [0.16, 0.12, 35.98], [1.77, 17.59, 35.75], [1.77, 0.69, 34.16], [0.16, 2.54, 33.93], [1.77, 18.44, 32.7], [0.16, 1.53, 31.65], [5.0, 0.1, 30.41], [0.16, 17.56, 30.2], [0.14, 0.65, 28.53], [1.79, 2.49, 28.47], [0.1, 18.37, 27.08], [0.16, 6.18, 42.88], [4.99, 4.95, 41.43], [0.16, 3.05, 41.48], [0.16, 5.5, 39.7], [1.77, 7.35, 39.54], [0.16, 3.92, 38.27], [1.77, 6.35, 37.21], [0.16, 4.95, 35.98], [1.77, 3.1, 35.75], [1.77, 5.52, 34.16], [0.16, 7.37, 33.93], [1.77, 3.95, 32.7], [0.17, 6.34, 31.63], [5.0, 4.93, 30.35], [0.18, 3.08, 30.2], [0.16, 5.5, 28.45], [1.8, 7.36, 28.33], [0.2, 3.73, 27.18], [0.16, 11.01, 42.88], [4.99, 9.78, 41.43], [0.16, 7.88, 41.48], [0.16, 10.33, 39.7], [1.77, 12.18, 39.54], [0.16, 8.75, 38.27], [1.77, 11.18, 37.21], [0.16, 9.78, 35.98], [1.77, 7.93, 35.75], [1.77, 10.35, 34.16], [0.16, 12.2, 33.93], [1.77, 8.78, 32.7], [0.16, 11.18, 31.64], [5.0, 9.75, 30.38], [0.18, 7.88, 30.15], [0.14, 10.28, 28.49], [1.73, 12.17, 28.47], [0.13, 8.58, 27.02]], "largest_force_eV_per_A": 0.063}, "notes_on_the_results": {"warnings": ["The joined cell has rearranged, moving an atom of Se in MgSe₂ by 1.4 Å, and another search could end elsewhere."]}, "run_times": ["structure search with the learned potential PET-MAD and D3 (252 atoms): 632 s on 16 vCPUs (AMD EPYC).", "r²SCAN+rVV10 potentials and edges of a bulk crystal in our DFT code (12 atoms): 12 s on 16 vCPUs (Intel Xeon).", "HSE06 band edges of a bulk crystal in our DFT code (12 atoms): 14 s on 16 vCPUs (AMD EPYC).", "r²SCAN+rVV10 relaxation of a slab in our DFT code, 3 runs (108 to 252 atoms): 148 to 2,209 s each on 16 vCPUs (AMD EPYC, Intel Xeon).", "r²SCAN+rVV10 single point of a slab in our DFT code (252 atoms): 578 s on 60 vCPUs (Intel Xeon).", "r²SCAN+rVV10 single point of a slab in our DFT code, 2 runs (108 to 144 atoms): 106 to 176 s each on 16 vCPUs (Intel Xeon)."]}